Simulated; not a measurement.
{"material": "I4/mmm La₂O₂Te(103) on I4/mcm CsN₃(112)", "family": "junctions of semiconductors and insulators", "design": {"substrate": "CsN3", "film": "La2O2Te", "fit": 1}, "method": "One abrupt interface between two stoichiometric slabs in vacuum, at 0 K, with the film strained to the substrate. Indices are on the axes of each space group's standard setting. Each crystal was relaxed beforehand in r²SCAN+rVV10 in VASP. The learned potential PET-MAD ranked its faces and endings, and with D3 chose the arrangement, and but for magnetic metals and some other magnets set the film's thinning and inner displacements and each slab's far face, which DFT holds as they are. r²SCAN+rVV10 in our DFT code (PAW, 480 eV, dipole correction) relaxed up to 6 Å on each side of the interface, and the same atoms of each slab alone, for up to three pairs of endings. The values are those of the pair with the highest work of separation less the cost of its two cuts, which is the potential's less what the bare slabs gain in DFT. Band edges are those of the unstrained bulk crystals in HSE06, plus any spin–orbit shift from r²SCAN in VASP, lined up by the atoms' potentials in each slab's middle, and followed to the interface along any field there.", "check_against_measurements": {"summary": "The valence offsets were compared with published measurements on 103 pairs, whatever face was measured, and the conduction offsets on 40, many of them derived from measured gaps. They were 0.91 and 0.93 eV off (root mean square). Half of the valence offsets were within 0.38 eV, but 19 missed by over 1 eV, and the worst by 3.9 eV. Sorted afterwards, those with a face that is said to be made neutral by a partly filled plane, or with a warning of a field, did no better than predicting no change, and those with a gap of over 6 eV were about 1.2 eV off. The work and the dipole are unchecked. About a fifth of the library was added after this comparison: most of its magnets, ordered alloys and semimetals, every crystal of over 24 atoms, and those with Pr, Nd or a noble gas.", "properties": {"valence offset": {"bar": "missed, with a mean error in a change of 0.92 eV, against a bar of 0.35 and 1.76 for predicting no change", "least_change_taken_as_resolved": "0.95 eV"}, "conduction offset": {"bar": "missed, with a mean error in a change of 0.70 eV, against a bar of 0.35 and 1.42 for predicting no change", "least_change_taken_as_resolved": "0.95 eV"}}}, "known_limit": "Our DFT code often warns that a k-mesh, which is shifted off Γ, lacks the crystal's symmetry. For 107 bulk crystals with that warning, the HSE06 gaps were within 0.1 eV of VASP's. Its effect on the slabs is untested.", "warnings": ["Nothing tests how far the two crystals would react in time, or whether this interface could be grown. Other faces, endings or oxygen contents can give very different values."], "caution": "Some of these results are doubtful; see the notes after them.", "substrate": {"formula": "CsN3", "space_group": "I4/mcm", "lattice_lengths_A": [6.496, 6.496, 7.977], "face": "(112)", "cells_in_the_ending": 1, "outer_planes_before_relaxing": "N, Cs₂N₄ at 0.8 Å, N at 1.6 Å", "on_the_relaxed_bare_face": "each element's outermost atom lies at a depth of 0.0 Å for N and 0.1 Å for Cs", "hse06_gap_eV": 5.4, "r2scan_rvv10_gap_without_spin_orbit_coupling_eV": 4.51, "spin_orbit_coupling_included": true, "bare_ionisation_energy_eV": 5.28, "bare_electron_affinity_eV": -0.12}, "film": {"formula": "La2O2Te", "space_group": "I4/mmm", "lattice_lengths_A": [4.113, 4.113, 13.07], "face": "(103)", "cells_in_the_ending": 1, "outer_planes_before_relaxing": "O, La₂Te at 0.7 Å, O at 1.5 Å, O at 3.0 Å", "on_the_relaxed_bare_face": "each element's outermost atom lies at a depth of 0.0 Å for O, 0.7 Å for Te and 0.7 Å for La", "note": "The lattice lengths are the unstrained crystal's, and the bare levels the strained film's.", "hse06_gap_eV": 2.62, "r2scan_rvv10_gap_without_spin_orbit_coupling_eV": 2.46, "spin_orbit_coupling_included": true, "bare_ionisation_energy_eV": 4.34, "bare_electron_affinity_eV": 1.73}, "fit": "3 cells of La₂O₂Te(103) on 2 of CsN₃(112), with [33-1] along [1-31], in 111.8 Å² and 201 atoms; the film is strained by +2.2% and −1.4% in the plane and −0.4% along its normal", "values": {"valence_offset_eV": 2.58, "conduction_offset_eV": -0.21, "work_of_separation_J_per_m2": 0.52, "shortest_distance_across_A": 2.7, "interface_dipole_eV": 1.64, "alignment": "straddling (type I), with the lower conduction edge in La₂O₂Te and the higher valence edge in La₂O₂Te"}, "standard_errors": {}, "definitions": {"valence_offset_eV": "The film's valence edge less the substrate's.", "conduction_offset_eV": "The film's conduction edge less the substrate's.", "work_of_separation_J_per_m2": "The energy to part the interface into two relaxed slabs, with the film still strained.", "shortest_distance_across_A": "The shortest distance between an atom of the substrate and one of the film.", "interface_dipole_eV": "How far joining raises the film's levels against the substrate's, from where a common vacuum level puts them."}, "search": ["the learned potential PET-MAD, with D3's dispersion, relaxed 32 placings, and has a work of separation of 0.61 J/m² for this one", "CsN₃ ends, before relaxing and in one cell of its face, in N, Cs₂N₄ at 0.8 Å, N at 1.6 Å", "La₂O₂Te ends, before relaxing and in one cell of its face, in O, La₂Te at 0.7 Å, O at 1.5 Å, O at 3.0 Å"], "other_endings": [], "bonding": "shortest distance across 2.70 Å (La–N, the film's atom first); contacts within 1.17 times their covalent radii and 0.7 Å of both atoms' shortest: La–N 4.5 per nm² at 2.70–3.08 Å, O–Cs 2.7 per nm² at 2.96–3.57 Å, Te–Cs 2.7 per nm² at 3.61–4.05 Å", "structure": {"cell_A": [[6.084, 9.187, 0.0], [-6.084, 9.187, 0.0], [0.0, 0.0, 50.4]], "symbols": "N Cs Cs N N N N N N Cs Cs N N N N N N Cs Cs N N N N N N Cs Cs N N N N N N Cs Cs N N N N N N Cs Cs N N N N N N Cs Cs N N N N N N Cs Cs N N N N N N Cs Cs N N N N N N Cs Cs N N N N N N Cs Cs N N N N N N Cs Cs N N N N N O La Te La O O La Te La O O La Te La O O La Te La O O La Te La O O La Te La O O La Te La O O La Te La O O La Te La O O La Te La O O La Te La O O La Te La O O La Te La O O La Te La O O La Te La O O La Te La O O La Te La O O La Te La O O La Te La O O La Te La O O La Te La O", "substrate_atoms": 96, "positions_from_the_learned_potential_A": [[-4.32, 11.5, 6.57], [-2.36, 13.82, 6.63], [-2.37, 9.16, 6.62], [0.66, 2.31, 6.96], [0.68, 6.89, 6.7], [0.69, 5.72, 6.72], [0.68, 8.07, 6.68], [-0.44, 11.49, 7.39], [4.2, 6.9, 8.85], [-5.78, 9.21, 9.67], [0.3, 4.58, 9.68], [3.35, 6.9, 9.66], [-2.74, 11.48, 9.65], [-2.73, 10.3, 9.66], [-2.74, 12.65, 9.65], [2.49, 6.89, 10.47], [0.87, 2.3, 11.94], [3.02, 4.59, 12.72], [-3.07, 9.19, 12.72], [-0.03, 11.48, 12.72], [-0.03, 16.08, 12.72], [-0.03, 14.89, 12.72], [-0.03, 17.26, 12.72], [-0.92, 11.48, 13.49], [3.48, 6.89, 14.95], [-0.45, 9.19, 15.73], [-0.45, 13.78, 15.73], [2.59, 6.89, 15.73], [-3.5, 11.48, 15.73], [-3.5, 10.3, 15.73], [-3.5, 12.67, 15.73], [1.69, 6.89, 16.5], [0.18, 2.3, 18.07], [2.31, 4.66, 18.71], [-3.81, 9.16, 18.67], [-0.86, 11.45, 18.84], [-0.77, 16.03, 18.81], [-0.71, 14.86, 18.95], [5.26, 8.01, 18.67], [-1.71, 11.42, 19.65], [2.95, 6.98, 21.3], [-1.07, 9.24, 21.84], [-1.0, 13.67, 21.96], [1.99, 6.92, 21.96], [1.71, 2.79, 22.19], [-4.66, 10.96, 22.72], [1.97, 3.79, 21.65], [1.01, 6.86, 22.61], [1.76, 11.5, 6.57], [-2.36, 4.63, 6.63], [3.72, 9.16, 6.62], [0.66, 11.49, 6.96], [0.68, 16.08, 6.7], [0.69, 14.91, 6.72], [0.68, 17.26, 6.68], [-0.44, 2.3, 7.39], [-1.88, 6.9, 8.85], [0.31, 9.21, 9.67], [0.3, 13.77, 9.68], [-2.74, 6.9, 9.66], [3.35, 11.48, 9.65], [3.35, 10.3, 9.66], [3.34, 12.65, 9.65], [-3.59, 6.89, 10.47], [0.87, 11.48, 11.94], [3.02, 13.78, 12.72], [3.02, 9.19, 12.72], [-0.03, 2.3, 12.72], [-0.03, 6.89, 12.72], [-0.03, 5.71, 12.72], [-0.03, 8.07, 12.72], [-0.92, 2.3, 13.49], [-2.6, 6.89, 14.95], [5.63, 9.19, 15.73], [-0.45, 4.59, 15.73], [-3.5, 6.89, 15.73], [2.59, 11.48, 15.73], [2.59, 10.3, 15.73], [2.59, 12.67, 15.73], [-4.39, 6.89, 16.5], [-0.02, 11.48, 18.02], [2.2, 13.7, 18.75], [2.23, 9.24, 18.74], [-0.75, 2.31, 18.78], [-0.81, 6.87, 18.86], [-0.85, 5.7, 18.8], [-0.77, 8.05, 18.93], [4.39, 11.5, 19.49], [-3.55, 6.91, 21.28], [5.23, 9.22, 21.61], [-1.16, 4.5, 21.78], [-4.22, 7.06, 22.23], [2.19, 11.29, 22.1], [3.12, 11.07, 22.79], [1.29, 11.51, 21.38], [1.2, 16.41, 23.19], [-4.88, 9.34, 43.83], [1.2, 2.46, 43.18], [1.19, 14.54, 43.18], [5.25, 8.48, 43.11], [-0.83, 1.55, 42.42], [1.2, 2.93, 40.93], [-0.83, 14.46, 40.35], [-4.88, 8.25, 40.25], [-0.83, 2.08, 40.07], [1.2, 13.54, 39.47], [-0.83, 14.98, 38.01], [5.26, 8.1, 37.35], [1.2, 1.92, 37.25], [1.2, 14.11, 37.17], [1.2, 16.41, 36.5], [5.25, 8.68, 35.03], [-0.83, 1.8, 34.37], [-0.83, 13.99, 34.27], [-4.88, 7.81, 34.19], [-4.88, 10.11, 33.53], [-0.83, 2.38, 32.05], [1.2, 13.87, 31.39], [-0.83, 16.88, 31.29], [-4.88, 10.7, 31.21], [1.2, 3.81, 30.55], [1.2, 14.43, 29.1], [-4.88, 7.55, 28.47], [-0.83, 1.34, 28.31], [-0.83, 13.55, 28.21], [-0.82, 15.87, 27.6], [-4.86, 8.1, 26.15], [-4.84, 10.32, 25.23], [-0.82, 4.25, 25.42], [-0.78, 16.37, 25.33], [5.26, 9.43, 24.65], [-0.83, 9.34, 43.83], [-0.83, 11.65, 43.18], [-0.84, 5.35, 43.18], [-2.86, 8.48, 43.11], [-2.86, 10.74, 42.42], [-0.83, 12.11, 40.93], [-2.86, 5.27, 40.35], [-0.83, 8.25, 40.25], [-2.86, 11.26, 40.07], [-0.83, 4.36, 39.47], [-2.86, 5.8, 38.01], [-2.86, 8.1, 37.35], [-0.83, 11.1, 37.25], [-0.83, 4.93, 37.17], [-0.83, 7.22, 36.5], [-2.86, 8.68, 35.03], [-2.86, 10.98, 34.37], [-2.85, 4.8, 34.27], [-0.83, 7.81, 34.19], [-0.83, 10.11, 33.53], [-2.86, 11.57, 32.05], [-0.83, 4.68, 31.39], [-2.85, 7.69, 31.29], [-0.83, 10.7, 31.21], [-0.83, 12.99, 30.55], [-0.83, 5.23, 29.09], [-0.82, 7.49, 28.47], [-2.86, 10.54, 28.33], [3.22, 13.51, 28.21], [-2.87, 6.66, 27.63], [-0.83, 8.01, 26.17], [-0.82, 10.31, 25.6], [-2.86, 13.44, 25.36], [-2.89, 7.15, 25.36], [-2.73, 9.42, 24.7], [3.23, 9.34, 43.83], [3.22, 11.65, 43.18], [3.22, 5.35, 43.18], [1.19, 8.48, 43.11], [1.2, 10.74, 42.42], [3.23, 12.11, 40.93], [1.2, 5.27, 40.35], [3.23, 8.25, 40.25], [1.2, 11.26, 40.07], [-2.86, 13.54, 39.47], [1.2, 5.8, 38.01], [1.2, 8.1, 37.35], [3.23, 11.1, 37.25], [3.23, 4.93, 37.17], [3.23, 7.22, 36.5], [1.2, 8.68, 35.03], [1.2, 10.98, 34.37], [1.2, 4.8, 34.27], [3.23, 7.81, 34.19], [3.23, 10.11, 33.53], [1.2, 11.57, 32.05], [-2.86, 13.87, 31.39], [1.2, 7.69, 31.29], [3.23, 10.7, 31.21], [3.23, 12.99, 30.55], [3.24, 5.25, 29.09], [3.22, 7.54, 28.42], [1.21, 10.52, 28.34], [1.21, 4.33, 28.2], [1.21, 6.65, 27.62], [3.22, 8.05, 26.06], [3.21, 10.33, 25.3], [1.18, 13.39, 25.37], [1.18, 7.16, 25.29], [1.1, 9.48, 24.72]], "relaxed_positions_A": [[-4.32, 11.5, 6.57], [-2.36, 13.82, 6.63], [-2.37, 9.16, 6.62], [0.66, 2.31, 6.96], [0.68, 6.89, 6.7], [0.69, 5.72, 6.72], [0.68, 8.07, 6.68], [-0.44, 11.49, 7.39], [4.2, 6.9, 8.85], [-5.78, 9.21, 9.67], [0.3, 4.58, 9.68], [3.35, 6.9, 9.66], [-2.74, 11.48, 9.65], [-2.73, 10.3, 9.66], [-2.74, 12.65, 9.65], [2.49, 6.89, 10.47], [0.87, 2.3, 11.94], [3.02, 4.59, 12.72], [-3.07, 9.19, 12.72], [-0.03, 11.48, 12.72], [-0.03, 16.08, 12.72], [-0.03, 14.89, 12.72], [-0.03, 17.26, 12.72], [-0.92, 11.48, 13.49], [3.48, 6.89, 14.95], [-0.45, 9.19, 15.73], [-0.45, 13.78, 15.73], [2.59, 6.89, 15.73], [-3.5, 11.48, 15.73], [-3.5, 10.3, 15.73], [-3.5, 12.67, 15.73], [1.69, 6.89, 16.5], [0.18, 2.3, 17.99], [2.3, 4.71, 18.72], [-3.85, 9.15, 18.75], [-0.9, 11.46, 18.73], [-0.81, 16.06, 18.73], [-0.74, 14.89, 18.86], [5.19, 8.04, 18.6], [-1.77, 11.44, 19.53], [2.83, 7.01, 21.18], [-1.19, 9.33, 21.88], [-1.03, 13.65, 21.93], [1.85, 6.95, 21.83], [1.72, 2.69, 22.02], [-4.58, 10.84, 22.53], [1.93, 3.72, 21.51], [0.86, 6.89, 22.47], [1.76, 11.5, 6.57], [-2.36, 4.63, 6.63], [3.72, 9.16, 6.62], [0.66, 11.49, 6.96], [0.68, 16.08, 6.7], [0.69, 14.91, 6.72], [0.68, 17.26, 6.68], [-0.44, 2.3, 7.39], [-1.88, 6.9, 8.85], [0.31, 9.21, 9.67], [0.3, 13.77, 9.68], [-2.74, 6.9, 9.66], [3.35, 11.48, 9.65], [3.35, 10.3, 9.66], [3.34, 12.65, 9.65], [-3.59, 6.89, 10.47], [0.87, 11.48, 11.94], [3.02, 13.78, 12.72], [3.02, 9.19, 12.72], [-0.03, 2.3, 12.72], [-0.03, 6.89, 12.72], [-0.03, 5.71, 12.72], [-0.03, 8.07, 12.72], [-0.92, 2.3, 13.49], [-2.6, 6.89, 14.95], [5.63, 9.19, 15.73], [-0.45, 4.59, 15.73], [-3.5, 6.89, 15.73], [2.59, 11.48, 15.73], [2.59, 10.3, 15.73], [2.59, 12.67, 15.73], [-4.39, 6.89, 16.5], [-0.04, 11.48, 17.93], [2.16, 13.68, 18.82], [2.15, 9.25, 18.83], [-0.77, 2.29, 18.69], [-0.87, 6.89, 18.8], [-0.9, 5.71, 18.74], [-0.84, 8.07, 18.87], [4.37, 11.47, 19.39], [-3.58, 6.9, 21.24], [5.2, 9.17, 21.58], [-1.17, 4.43, 21.78], [-4.3, 7.04, 22.17], [2.15, 11.24, 21.96], [3.07, 11.04, 22.66], [1.25, 11.44, 21.24], [1.08, 16.36, 23.1], [-4.87, 9.27, 43.8], [1.21, 2.39, 43.14], [1.2, 14.46, 43.14], [5.26, 8.4, 43.07], [-0.82, 1.48, 42.38], [1.21, 2.85, 40.9], [-0.82, 14.38, 40.31], [-4.87, 8.18, 40.21], [-0.82, 2.0, 40.03], [1.21, 13.47, 39.43], [-0.82, 14.91, 37.97], [5.27, 8.02, 37.31], [1.21, 1.84, 37.21], [1.21, 14.04, 37.13], [1.21, 16.33, 36.47], [5.27, 8.61, 34.99], [-0.82, 1.72, 34.33], [-0.82, 13.92, 34.23], [-4.87, 7.74, 34.15], [-4.87, 10.03, 33.49], [-0.82, 2.31, 32.01], [1.21, 13.8, 31.35], [-0.82, 16.8, 31.25], [-4.87, 10.62, 31.17], [1.21, 3.73, 30.51], [1.21, 14.39, 29.05], [-4.87, 7.53, 28.44], [-0.82, 1.31, 28.22], [-0.81, 13.51, 28.17], [-0.8, 15.85, 27.55], [-4.85, 8.11, 26.09], [-4.82, 10.32, 25.19], [-0.82, 4.25, 25.37], [-0.76, 16.37, 25.29], [5.27, 9.44, 24.53], [-0.82, 9.27, 43.8], [-0.82, 11.57, 43.14], [-0.82, 5.28, 43.14], [-2.85, 8.4, 43.07], [-2.85, 10.67, 42.38], [-0.82, 12.04, 40.9], [-2.85, 5.2, 40.31], [-0.82, 8.18, 40.21], [-2.85, 11.19, 40.03], [-0.82, 4.28, 39.43], [-2.85, 5.72, 37.97], [-2.84, 8.02, 37.31], [-0.82, 11.03, 37.21], [-0.82, 4.85, 37.13], [-0.82, 7.15, 36.47], [-2.85, 8.61, 34.99], [-2.84, 10.91, 34.33], [-2.84, 4.73, 34.23], [-0.82, 7.74, 34.15], [-0.82, 10.03, 33.49], [-2.85, 11.5, 32.01], [-0.82, 4.61, 31.35], [-2.84, 7.62, 31.25], [-0.82, 10.62, 31.17], [-0.82, 12.92, 30.51], [-0.82, 5.18, 29.04], [-0.8, 7.47, 28.44], [-2.86, 10.5, 28.27], [3.23, 13.48, 28.17], [-2.86, 6.64, 27.58], [-0.82, 8.01, 26.11], [-0.8, 10.31, 25.57], [-2.83, 13.43, 25.27], [-2.88, 7.14, 25.33], [-2.72, 9.41, 24.59], [3.24, 9.27, 43.8], [3.24, 11.57, 43.14], [3.23, 5.28, 43.14], [1.2, 8.4, 43.07], [1.21, 10.67, 42.38], [3.24, 12.04, 40.9], [1.21, 5.2, 40.31], [3.24, 8.18, 40.21], [1.21, 11.19, 40.03], [-2.84, 13.47, 39.43], [1.21, 5.72, 37.97], [1.21, 8.02, 37.31], [3.24, 11.03, 37.21], [3.24, 4.85, 37.13], [3.24, 7.15, 36.47], [1.21, 8.61, 34.99], [1.21, 10.91, 34.33], [1.21, 4.73, 34.23], [3.24, 7.74, 34.15], [3.24, 10.03, 33.49], [1.21, 11.5, 32.01], [-2.84, 13.8, 31.35], [1.21, 7.62, 31.25], [3.24, 10.62, 31.17], [3.24, 12.92, 30.51], [3.25, 5.21, 29.04], [3.23, 7.51, 28.38], [1.23, 10.48, 28.29], [1.22, 4.3, 28.16], [1.22, 6.62, 27.56], [3.23, 8.05, 25.98], [3.21, 10.33, 25.26], [1.21, 13.36, 25.29], [1.19, 7.14, 25.25], [1.1, 9.47, 24.62]], "largest_force_eV_per_A": 0.073}, "notes_on_the_results": {"warnings": ["The joined cell has rearranged, moving an atom of N in CsN₃ by 1.8 Å, and another search could end elsewhere."]}, "run_times": ["structure search with the learned potential PET-MAD and D3 (201 atoms): 704 s on 16 vCPUs (AMD EPYC).", "r²SCAN+rVV10 potentials and edges of a bulk crystal in our DFT code, 2 runs (5 to 8 atoms): 6 s each on 16 vCPUs (AMD EPYC).", "HSE06 band edges of a bulk crystal in our DFT code, 2 runs (5 to 8 atoms): 7 to 17 s each on 16 vCPUs (AMD EPYC, Intel Xeon).", "r²SCAN+rVV10 relaxation of a slab in our DFT code, 3 runs (96 to 201 atoms): 107 to 1,121 s each on 16 vCPUs (Intel Xeon).", "r²SCAN+rVV10 single point of a slab in our DFT code, 3 runs (96 to 201 atoms): 23 to 232 s each on 16 vCPUs (AMD EPYC, Intel Xeon)."]}